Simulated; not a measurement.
{"series": "Wet etching by HF with H₃O⁺, with 3 further water molecules: Si(NH₂)₃ bound to N", "what_changes": "the group that leaves", "about": "These values are gathered from the members' own records, and the series may have further members that aren't given here. A pair of members is compared in the methods that have both. The methods disagree on it if two put it in opposite orders, each by more than any stated margin, and it's otherwise too close to tell if one is within that margin. Signs are counted likewise. A percentage is null where the mean size is within the margin. Agreement between methods doesn't show that they're right.", "quantities": [{"quantity": "the free-energy barrier at 25 °C, in kJ/mol, as the largest rise from the separate reactants, their complex or an intermediate", "methods_and_checks": ["Each cluster is a free molecule, whose name gives the bond that breaks after a dash, or as atoms 1 and 2 of its SMILES, and one step's rate isn't a film's etch rate. The functionals' values are def2-TZVPD single points by PySCF 2.15.1, in SMD water unless another continuum is named, on B3LYP-D4's structures, which a learned potential proposed, and with B3LYP-D4's vibrations. Any CCSD(T) is Psi4 1.11's DLPNO, with MP2's correction to the basis limit and ωB97M-V's solvation. The separate reactants are the cluster alone, and the etchant with its waters, each at 1 mol/L but for water, which is pure. Every method's barrier is along the path whose top is the lowest found by ωB97M-V, though it may start from a minimum beside that path, and every method's highest free energy is on that same path, which needn't be the lowest by the other methods. These calculations missed their check against measurements. ωB97M-V's barriers are 13 kJ/mol (17%) off on average for molecules in water, and order 49 of 53 clearly different pairs rightly, but its differences are about as far off as the measured ones are large. Against films' etch rates it's 27 kJ/mol (30%) off for Si, Ge and their compounds, and 44 (54%) too low for metals' oxides. It orders only 24 of 35 clear pairs of films rightly, and wrongly makes nitride faster than silica in dilute HF, and Ge slower than Si in H₂O₂.", "The etchant's parts start together, and the cost of bringing them together from a dilute bath is left out."]}, {"quantity": "the path's highest free energy above the separate reactants at 25 °C, in kJ/mol", "methods_and_checks": ["Each cluster is a free molecule, whose name gives the bond that breaks after a dash, or as atoms 1 and 2 of its SMILES, and one step's rate isn't a film's etch rate. The functionals' values are def2-TZVPD single points by PySCF 2.15.1, in SMD water unless another continuum is named, on B3LYP-D4's structures, which a learned potential proposed, and with B3LYP-D4's vibrations. Any CCSD(T) is Psi4 1.11's DLPNO, with MP2's correction to the basis limit and ωB97M-V's solvation. The separate reactants are the cluster alone, and the etchant with its waters, each at 1 mol/L but for water, which is pure. Every method's barrier is along the path whose top is the lowest found by ωB97M-V, though it may start from a minimum beside that path, and every method's highest free energy is on that same path, which needn't be the lowest by the other methods. These calculations missed their check against measurements. ωB97M-V's barriers are 13 kJ/mol (17%) off on average for molecules in water, and order 49 of 53 clearly different pairs rightly, but its differences are about as far off as the measured ones are large. Against films' etch rates it's 27 kJ/mol (30%) off for Si, Ge and their compounds, and 44 (54%) too low for metals' oxides. It orders only 24 of 35 clear pairs of films rightly, and wrongly makes nitride faster than silica in dilute HF, and Ge slower than Si in H₂O₂.", "The etchant's parts start together, and the cost of bringing them together from a dilute bath is left out."], "members": [{"member": "Si(NH₂)₃–NH₂", "ωB97M-V": -36.5, "PBE0-D3(BJ)": -38.3, "r²SCAN-D4": -37.7, "LC-ωPBE-D3(BJ)": -40.9, "CCSD(T)": -31.7, "ωB97M-V in C-PCM": -41.4}, {"member": "Si(NH₂)₃–NHSiH₃", "ωB97M-V": -27.4, "PBE0-D3(BJ)": -22.6, "r²SCAN-D4": -25.5, "LC-ωPBE-D3(BJ)": -26.1, "CCSD(T)": -23.8, "ωB97M-V in C-PCM": -28.6}, {"member": "Si(NH₂)₃–N(SiH₃)₂", "ωB97M-V": -21.7, "PBE0-D3(BJ)": -22.2, "r²SCAN-D4": -19.3, "LC-ωPBE-D3(BJ)": -26.6, "CCSD(T)": -19.6, "ωB97M-V in C-PCM": -24.9}, {"member": "Si(NH₂)₃–NHSi(NH₂)₃", "ωB97M-V": -61.0, "PBE0-D3(BJ)": -58.0, "r²SCAN-D4": -59.6, "LC-ωPBE-D3(BJ)": -61.1, "ωB97M-V in C-PCM": -65.4}, {"member": "Si(NH₂)₃–NHSi(OH)₃", "ωB97M-V": -27.7, "PBE0-D3(BJ)": -24.4, "r²SCAN-D4": -28.9, "LC-ωPBE-D3(BJ)": -29.5, "ωB97M-V in C-PCM": -32.6}, {"member": "Si(NH₂)₃–NHSiF₃", "ωB97M-V": -16.0, "PBE0-D3(BJ)": -14.9, "r²SCAN-D4": -17.9, "LC-ωPBE-D3(BJ)": -16.7, "ωB97M-V in C-PCM": -16.7}, {"member": "Si(NH₂)₃–NHSi(CH₃)₃", "ωB97M-V": -30.1, "PBE0-D3(BJ)": -27.7, "r²SCAN-D4": -28.4, "LC-ωPBE-D3(BJ)": -31.3, "ωB97M-V in C-PCM": -30.0}, {"member": "Si(NH₂)₃–NHCH₃", "ωB97M-V": -42.4, "PBE0-D3(BJ)": -37.4, "r²SCAN-D4": -38.0, "LC-ωPBE-D3(BJ)": -44.3, "ωB97M-V in C-PCM": -47.0}, {"member": "Si(NH₂)₃–N(CH₃)₂", "ωB97M-V": -51.8, "PBE0-D3(BJ)": -44.2, "r²SCAN-D4": -49.4, "LC-ωPBE-D3(BJ)": -51.8, "ωB97M-V in C-PCM": -52.1}, {"member": "Si(NH₂)₃–N(CH₃)SiH₃", "ωB97M-V": -31.3, "PBE0-D3(BJ)": -31.8, "r²SCAN-D4": -30.9, "LC-ωPBE-D3(BJ)": -36.1, "ωB97M-V in C-PCM": -35.1}, {"member": "Si(NH₂)₃–NHBH₂", "ωB97M-V": -20.7, "PBE0-D3(BJ)": -21.8, "r²SCAN-D4": -20.7, "LC-ωPBE-D3(BJ)": -23.6, "ωB97M-V in C-PCM": -27.0}], "agreement": {"margin": 4.0, "all methods": {"on_each_member's_sign": {"agree": 11, "disagree": 0}, "on_each_pair's_order": {"agree": 40, "disagree": 0, "too_close_to_tell": 15}}, "PBE0-D3(BJ) against ωB97M-V": {"on_each_member's_sign": {"agree": 11, "disagree": 0}, "on_each_pair's_order": {"agree": 43, "disagree": 0, "too_close_to_tell": 12}, "mean_difference": 2.12, "mean_absolute_difference_as_percent_of_the_mean_size": 8.5, "mean_absolute_difference_in_changes_between_members_as_percent_of_their_mean_size": 22.3}, "r²SCAN-D4 against ωB97M-V": {"on_each_member's_sign": {"agree": 11, "disagree": 0}, "on_each_pair's_order": {"agree": 45, "disagree": 0, "too_close_to_tell": 10}, "mean_difference": 0.936, "mean_absolute_difference_as_percent_of_the_mean_size": 5.2, "mean_absolute_difference_in_changes_between_members_as_percent_of_their_mean_size": 14.3}, "LC-ωPBE-D3(BJ) against ωB97M-V": {"on_each_member's_sign": {"agree": 11, "disagree": 0}, "on_each_pair's_order": {"agree": 44, "disagree": 0, "too_close_to_tell": 11}, "mean_difference": -1.95, "mean_absolute_difference_as_percent_of_the_mean_size": 6.5, "mean_absolute_difference_in_changes_between_members_as_percent_of_their_mean_size": 15.7}, "ωB97M-V in C-PCM against ωB97M-V": {"on_each_member's_sign": {"agree": 11, "disagree": 0}, "on_each_pair's_order": {"agree": 45, "disagree": 0, "too_close_to_tell": 10}, "mean_difference": -3.11, "mean_absolute_difference_as_percent_of_the_mean_size": 9.4, "mean_absolute_difference_in_changes_between_members_as_percent_of_their_mean_size": 16.4}, "CCSD(T) against ωB97M-V": {"on_each_member's_sign": {"agree": 3, "disagree": 0}, "on_each_pair's_order": {"agree": 3, "disagree": 0}, "mean_difference": 3.5, "mean_absolute_difference_as_percent_of_the_mean_size": 12.3, "mean_absolute_difference_in_changes_between_members_as_percent_of_their_mean_size": 18.2}}}]}